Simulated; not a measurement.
{"series": "OH replaced by X (0.8 per nm², or 1/9 for each (1×1) cell of the unreconstructed face), on hydroxylated anatase TiO₂(001), with 4.7 terminal OH per nm²", "what_changes": "the halogen X", "about": "These values are gathered from the members' own records, and the series may have further members that aren't given here. A pair of members is compared in the methods that have both. The methods disagree on it if two put it in opposite orders, each by more than any stated margin, and it's otherwise too close to tell if one is within that margin. Signs are counted likewise. A percentage is null where the mean size is within the margin. Agreement between methods doesn't show that they're right.", "quantities": [{"quantity": "the mean energy of OH(surface) + HX(g) → X(surface) + H₂O(g), in eV", "methods_and_checks": ["r²SCAN+rVV10, on the lowest structures that a search on learned potentials and DFT's relaxations found. A mean or a change counts from the starting surface. RPBE, rev-vdW-DF2 and HSE06 are single points on the r²SCAN+rVV10 structures and lattice, and of those only rev-vdW-DF2 has dispersion. The cell keeps the untreated lattice, so a modified layer can be strained. Energies have no zero-point, thermal or spin–orbit terms, and none is a barrier. These values haven't been checked against measurements."], "members": [{"member": "F", "note": "The added atoms lie on the surface, and break none of its back bonds.", "r²SCAN+rVV10": -0.47, "RPBE": -0.53, "rev-vdW-DF2": -0.43, "HSE06": -0.48}, {"member": "Cl", "note": "Back bonds broken in the cell, besides those of the atoms that were exchanged: 1. Added atoms that lie beneath a neighbour: 0. A structure with no broken back bond, and no added atom beneath a neighbour, is within 0.01 eV for each added atom, which is too near to rank.", "r²SCAN+rVV10": -0.08, "RPBE": -0.15, "rev-vdW-DF2": -0.08, "HSE06": -0.08}, {"member": "Br", "note": "Back bonds broken in the cell, besides those of the atoms that were exchanged: 1. Added atoms that lie beneath a neighbour: 0.", "r²SCAN+rVV10": -0.1, "RPBE": -0.12, "rev-vdW-DF2": -0.08, "HSE06": -0.08}], "agreement": {"margin": 0.03, "all methods": {"on_each_member's_sign": {"agree": 3, "disagree": 0}, "on_each_pair's_order": {"agree": 2, "disagree": 0, "too_close_to_tell": 1}}, "RPBE against r²SCAN+rVV10": {"on_each_member's_sign": {"agree": 3, "disagree": 0}, "on_each_pair's_order": {"agree": 2, "disagree": 0, "too_close_to_tell": 1}, "mean_difference": -0.05, "mean_absolute_difference_as_percent_of_the_mean_size": 23.1, "mean_absolute_difference_in_changes_between_members_as_percent_of_their_mean_size": 12.8}, "rev-vdW-DF2 against r²SCAN+rVV10": {"on_each_member's_sign": {"agree": 3, "disagree": 0}, "on_each_pair's_order": {"agree": 2, "disagree": 0, "too_close_to_tell": 1}, "mean_difference": 0.02, "mean_absolute_difference_as_percent_of_the_mean_size": 9.2, "mean_absolute_difference_in_changes_between_members_as_percent_of_their_mean_size": 10.3}, "HSE06 against r²SCAN+rVV10": {"on_each_member's_sign": {"agree": 3, "disagree": 0}, "on_each_pair's_order": {"agree": 2, "disagree": 0, "too_close_to_tell": 1}, "mean_difference": 0.00333, "mean_absolute_difference_as_percent_of_the_mean_size": 4.6, "mean_absolute_difference_in_changes_between_members_as_percent_of_their_mean_size": 7.7}}}, {"quantity": "the rise of the vacuum level over the slab's inside, in eV", "methods_and_checks": [{"for": ["F"], "about": "r²SCAN+rVV10, on the lowest structures that a search on learned potentials and DFT's relaxations found. A mean or a change counts from the starting surface. RPBE, rev-vdW-DF2 and HSE06 are single points on the r²SCAN+rVV10 structures and lattice, and of those only rev-vdW-DF2 has dispersion. The cell keeps the untreated lattice, so a modified layer can be strained. Energies have no zero-point, thermal or spin–orbit terms, and none is a barrier. These values haven't been checked against measurements."}, {"for": ["Cl", "Br"], "about": "r²SCAN+rVV10, on the lowest structures that a search on learned potentials and DFT's relaxations found. A mean or a change counts from the starting surface. RPBE, rev-vdW-DF2 and HSE06 are single points on the r²SCAN+rVV10 structures and lattice, and of those only rev-vdW-DF2 has dispersion. The cell keeps the untreated lattice, so a modified layer can be strained. Energies have no zero-point, thermal or spin–orbit terms, and none is a barrier. These values haven't been checked against measurements. A rebuilt layer's shift of levels depends on the structure that its search ended in, which all the methods share. In 76 such layers a second search moved it by a mean 22% (0.24 eV) in r²SCAN+rVV10, and by up to 2 eV, with a change of sign. It moved 78 plain overlayers' shifts by a mean 4%, and seven of those by 0.05 to 0.5 eV."}], "members": [{"member": "F", "r²SCAN+rVV10": 0.32, "RPBE": 0.3, "rev-vdW-DF2": 0.31, "HSE06": 0.32}, {"member": "Cl", "r²SCAN+rVV10": 0.29, "RPBE": 0.29, "rev-vdW-DF2": 0.28, "HSE06": 0.29}, {"member": "Br", "r²SCAN+rVV10": 0.32, "RPBE": 0.32, "rev-vdW-DF2": 0.3, "HSE06": 0.31}], "agreement": {"margin": 0.03, "all methods": {"on_each_member's_sign": {"agree": 3, "disagree": 0}, "on_each_pair's_order": {"agree": 0, "disagree": 0, "too_close_to_tell": 3}}, "RPBE against r²SCAN+rVV10": {"on_each_member's_sign": {"agree": 3, "disagree": 0}, "on_each_pair's_order": {"agree": 0, "disagree": 0, "too_close_to_tell": 3}, "mean_difference": -0.00667, "mean_absolute_difference_as_percent_of_the_mean_size": 2.2, "mean_absolute_difference_in_changes_between_members_as_percent_of_their_mean_size": null}, "rev-vdW-DF2 against r²SCAN+rVV10": {"on_each_member's_sign": {"agree": 3, "disagree": 0}, "on_each_pair's_order": {"agree": 0, "disagree": 0, "too_close_to_tell": 3}, "mean_difference": -0.0133, "mean_absolute_difference_as_percent_of_the_mean_size": 4.3, "mean_absolute_difference_in_changes_between_members_as_percent_of_their_mean_size": null}, "HSE06 against r²SCAN+rVV10": {"on_each_member's_sign": {"agree": 3, "disagree": 0}, "on_each_pair's_order": {"agree": 0, "disagree": 0, "too_close_to_tell": 3}, "mean_difference": -0.00333, "mean_absolute_difference_as_percent_of_the_mean_size": 1.1, "mean_absolute_difference_in_changes_between_members_as_percent_of_their_mean_size": null}}}]}